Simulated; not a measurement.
{"property": "nucleation of a metal on a surface: a small cluster, flat against heaped", "metal": "Zn", "atoms": 2, "substrate": "monolayer MoS₂", "series": ["Zn clusters on monolayer MoS₂, by the number of atoms", "Clusters of 2 atoms on monolayer MoS₂, by the metal", "Clusters of 2 Zn atoms, by the substrate"], "slab": "It's one free-standing layer. Its cell has 48 atoms.", "method": "Plane-wave PAW DFT, with a dipole correction, a 2×2 k-mesh and 0.03 eV of Gaussian smearing, from which the energies are extrapolated to none. r²SCAN+rVV10 (cutoff 450 eV) chose the structures. PBEsol (420 eV) and rev-vdW-DF2 (420 eV) relaxed those again wherever they give a value, with no wider search. Each of these has its own lattice constant. HSE06+D3(BJ) (420 eV) gives single points on r²SCAN+rVV10's structures. In the DFT code each final energy had a search for lower electronic states with collinear spins, which doesn't try every magnetic order. There is no spin–orbit, zero-point or thermal term, and no vibrations were calculated. The free atom is in each method's lowest state, which needn't be the real atom's.", "search": "The learned potentials PET-MAD-S v1.6.0 and PET-OMat-S v1.0.0 (with D3) and a third one relaxed 350 random, grown and altered starts, and any that split or came within 4.3 Å of its periodic image was dropped. r²SCAN+rVV10 at 450 eV on a 1×1 k-mesh shifted off Γ began to relax 11 of their low structures, and went on with 6, of which 2 had the full settings. A potential also chose some of the relaxations' steps, but every structure here ends on DFT's own forces (at most 0.06 eV/Å, or 0.08 in the other relaxed methods).", "definitions": "A cluster is heaped if an atom sits on top of others, or stands over 1.2 Å above one and clearly further from the slab, so an upright one counts. Any other is called flat, and can be tilted, puckered or even three-dimensional. Either may be a saddle. One under which a bond of the slab has parted counts apart, as reacted. Reactions, alloying and defects weren't searched for. But for their difference, the energies are of the lower of flat and heaped, and a positive binding is a gain.", "known_errors": "This method missed our own marks against measurements. In r²SCAN+rVV10, dimers' binding on metals had a median error of 47% (0.09 eV; always guessing the measured median gives 34%), too strong in 6 of 14, with the right sign in 10 of 11 changes over 0.1 eV. Lone atoms' binding, nearly all on metals, had a median error of 26% (0.53 eV; always guessing the measured median gives 15%), too strong in 21 of 26, with the right sign in 48 of 62 changes over 0.1 eV. Whether the flat cluster of six is the lower gave the observed wetting in 50 of 59 pairs, and wrongly said 'wets' in 9 and 'does not wet' in 0, while guessing that metals alone are wetted gets 50. No nitride, silica or passivated face was among these. A search of twice the effort from another seed, on 25 random pairs of this sort, ended over 0.1 eV lower for 8 of 129 structures and as much higher for 1 (by at most 1.2 eV, or 11% of that one's binding against free atoms). It found 6 forms that the first hadn't, and missed 3. With a denser mesh (and a metal one layer thicker) or a wider sheet, the binding per atom of 12 clusters of four against free atoms moved by at most 0.09 eV (2%). Heaped less flat moved by at most 0.11 eV (10% of its mean size), but for one case whose new search missed the lowest heap, by 2.0 eV.", "energies_eV": {"binding per atom, against lone adatoms": {"r²SCAN+rVV10": 0.12, "PBEsol": 0.14, "rev-vdW-DF2": 0.05, "HSE06+D3(BJ)": -0.05}, "binding of the last atom, against a lone adatom": {"r²SCAN+rVV10": 0.25, "PBEsol": 0.29, "rev-vdW-DF2": 0.11, "HSE06+D3(BJ)": -0.11}, "energy per atom over the bulk metal": {"r²SCAN+rVV10": 1.37, "PBEsol": 1.28, "rev-vdW-DF2": 0.89}, "binding per atom, against free atoms": {"r²SCAN+rVV10": 0.32, "PBEsol": 0.3, "rev-vdW-DF2": 0.21, "HSE06+D3(BJ)": 0.36}}, "agreement_on_the_sign": {"binding per atom, against lone adatoms": "the methods disagree"}, "forms_not_found": {"heaped": "Of the heaped structures that r²SCAN+rVV10 followed, 3 became flat."}, "structures_in_r²SCAN+rVV10": {"surface_cell_ang": [[12.69, 0.0], [6.34, 10.99]], "flat": {"shape": "a line", "raised_atoms": 0, "distances_between_neighbours_ang": [2.69], "each_atom's_nearest_in_the_slab_ang": ["S 3.00, S 3.06, S 3.26", "S 3.00, S 3.05, S 3.32"], "heights_over_the_clean_slab's_highest_atom_but_H_ang": [2.5, 2.52], "largest_move_of_a_slab_atom_but_H_ang": 0.01, "bader_charge_e": 0.28, "atoms'_Hirshfeld_moments_muB": [0.0, 0.0], "moment_of_the_cell_muB": 0.0, "highest_filled_and_lowest_empty_level_on_the_mesh_from_the_vacuum_eV": [-5.15, -4.12], "binding_within_the_cluster_lifted_off_and_frozen_eV": 0.05, "binding_of_that_frozen_cluster_to_the_slab_eV": 0.58, "distance_to_its_periodic_image_ang": 10.0, "atoms_from_its_middle_ang": ["Zn -0.69 1.16 -0.01", "Zn 0.69 -1.16 0.01"], "nearest_slab_atoms_ang": ["S 0.64 2.16 -2.51", "S 2.22 -0.59 -2.51", "S -0.95 -0.59 -2.51", "S -2.53 2.16 -2.51", "S 0.64 -3.33 -2.51"]}}, "states_in_HSE06+D3(BJ)": {"flat": {"moment_of_the_cell_muB": 0.0, "highest_filled_and_lowest_empty_level_on_the_mesh_from_the_vacuum_eV": [-5.12, -3.88]}, "clean slab": {"band_edges_from_the_vacuum_on_a_3x3_mesh_through_Gamma_eV": [-6.38, -4.23]}}, "lone_adatom": {"binding_against_the_free_atom_eV": {"r²SCAN+rVV10": 0.19, "PBEsol": 0.16, "rev-vdW-DF2": 0.16, "HSE06+D3(BJ)": 0.42}, "in_r²SCAN+rVV10": {"each_atom's_nearest_in_the_slab_ang": ["S 3.21"], "heights_over_the_clean_slab's_highest_atom_but_H_ang": [2.64], "largest_move_of_a_slab_atom_but_H_ang": 0.01, "bader_charge_e": 0.1, "atoms'_Hirshfeld_moments_muB": [0.0], "moment_of_the_cell_muB": 0.0, "highest_filled_and_lowest_empty_level_on_the_mesh_from_the_vacuum_eV": [-5.79, -4.22]}}, "free_atom's_unpaired_electrons": {"r²SCAN+rVV10": 0.0, "PBEsol": 0.0, "rev-vdW-DF2": 0.0, "HSE06+D3(BJ)": 0.0}, "bulk_metal_cohesive_energy_eV": {"r²SCAN+rVV10": 1.69, "PBEsol": 1.58, "rev-vdW-DF2": 1.1}, "clean_slab_in_r²SCAN+rVV10": {"band_edges_from_the_vacuum_on_a_3x3_mesh_through_Gamma_eV": [-6.16, -4.39]}, "run_times": ["relaxations with a learned potential, and not DFT, 5 runs (49 to 50 atoms): 1 to 10 s each on one shared H100.", "search for a cluster's structures on the learned potential PET-MAD-S v1.6.0, 2 runs (49 to 50 atoms): 48 to 125 s each on 8 vCPUs (AMD EPYC, Intel Xeon).", "search for a cluster's structures on the learned potential PET-OMat-S v1.0.0, 2 runs (49 to 50 atoms): 76 to 107 s each on 8 vCPUs (AMD EPYC).", "r²SCAN+rVV10 points of a first look at a cluster, in the DFT code, 5 runs (49 to 50 atoms): 22 to 121 s each on 8 vCPUs (AMD EPYC 9755, Intel Xeon).", "r²SCAN+rVV10 points of a first look at a cluster (first steps chosen on PET-MAD-S v1.6.0, corrected to them), in the DFT code, 4 runs (49 to 50 atoms): 41 to 114 s each on 8 vCPUs (AMD EPYC, AMD EPYC 9755, Intel Xeon).", "r²SCAN+rVV10 points of a first look at a cluster (first steps chosen on PET-OMat-S v1.0.0, corrected to them), in the DFT code, 10 runs (49 to 50 atoms): 28 to 100 s each on 8 vCPUs (AMD EPYC, AMD EPYC 9755, Intel Xeon).", "r²SCAN+rVV10 points that relax a cluster, in the DFT code, 3 runs (50 atoms): 31 to 84 s each on 8 vCPUs (AMD EPYC, Intel Xeon).", "r²SCAN+rVV10 points that relax a cluster (first steps chosen on PET-OMat-S v1.0.0, corrected to them), in the DFT code, 3 runs (50 atoms): 90 to 158 s each on 8 vCPUs (AMD EPYC 9755, Intel Xeon).", "r²SCAN+rVV10 points that relax a cluster, with the search for lower states (first steps chosen on PET-OMat-S v1.0.0, corrected to them), in the DFT code, 3 runs (49 to 50 atoms): 144 to 504 s each on 16 vCPUs (AMD EPYC, Intel Xeon).", "PBEsol points that relax a cluster, with the search for lower states (first steps chosen on PET-OMat-S v1.0.0, corrected to them), in the DFT code (50 atoms): 44 s on 16 vCPUs (AMD EPYC).", "rev-vdW-DF2 points that relax a cluster, with the search for lower states (first steps chosen on PET-OMat-S v1.0.0, corrected to them), in the DFT code (50 atoms): 80 s on 16 vCPUs (AMD EPYC).", "HSE06+D3(BJ) single point of a cluster on its slab, with the search for lower states, in the DFT code, 2 runs (49 to 50 atoms): 681 to 758 s each on 32 vCPUs (AMD EPYC, AMD EPYC 9755).", "r²SCAN+rVV10 single points of a cluster lifted off its slab, with the search for lower states, in the DFT code (2 atoms): 27 s on 8 vCPUs (AMD EPYC 9755).", "r²SCAN+rVV10 scan of a sheet's lattice constant in the DFT code (3 atoms): 13 s on 8 vCPUs (AMD EPYC).", "r²SCAN+rVV10 relaxation of a clean slab (48 atoms): 125 s on 16 vCPUs (AMD EPYC).", "test of whether clusters break a slab's bonds, on the learned potential PET-MAD-S v1.6.0 (52 atoms): 65 s on 4 vCPUs (AMD EPYC).", "test of whether clusters break a slab's bonds, on the learned potential PET-OMat-S v1.0.0 (52 atoms): 53 s on 4 vCPUs (AMD EPYC).", "drawing of a cluster's random starts, 14 runs (49 to 54 atoms): 2 to 4 s each on 4 vCPUs (AMD EPYC).", "r²SCAN+rVV10 points that relax a cluster (first steps chosen on PET-MAD-S v1.6.0, corrected to them), in the DFT code (49 atoms): 40 s on 8 vCPUs (Intel Xeon).", "r²SCAN+rVV10 points that relax a cluster, with the search for lower states (first steps chosen on PET-MAD-S v1.6.0, corrected to them), in the DFT code (49 atoms): 293 s on 16 vCPUs (Intel Xeon).", "PBEsol scan of a sheet's lattice constant in the DFT code (3 atoms): 12 s on 8 vCPUs (AMD EPYC).", "PBEsol relaxation of a clean slab, 2 runs (48 atoms): 7 to 36 s each on 16 vCPUs (AMD EPYC).", "PBEsol points that relax a cluster, with the search for lower states (first steps chosen on PET-MAD-S v1.6.0, corrected to them), in the DFT code (49 atoms): 108 s on 16 vCPUs (Intel Xeon).", "rev-vdW-DF2 scan of a sheet's lattice constant in the DFT code (3 atoms): 16 s on 8 vCPUs (AMD EPYC).", "rev-vdW-DF2 relaxation of a clean slab, 2 runs (48 atoms): 13 to 48 s each on 16 vCPUs (AMD EPYC).", "rev-vdW-DF2 points that relax a cluster, with the search for lower states (first steps chosen on PET-MAD-S v1.6.0, corrected to them), in the DFT code (49 atoms): 71 s on 16 vCPUs (Intel Xeon).", "r²SCAN+rVV10 single point of a clean slab, with the search for lower states, in the DFT code (48 atoms): 108 s on 16 vCPUs (AMD EPYC).", "r²SCAN+rVV10 states of a free atom in the DFT code (1 atoms): 23 s on 8 vCPUs (AMD EPYC).", "r²SCAN+rVV10 relaxation of a bulk metal in the DFT code (2 atoms): 10 s on 8 vCPUs (AMD EPYC).", "r²SCAN+rVV10 single point of a clean slab, for its band edges, in the DFT code (48 atoms): 11 s on one H200.", "PBEsol single point of a clean slab, with the search for lower states, in the DFT code (48 atoms): 35 s on 16 vCPUs (AMD EPYC).", "PBEsol states of a free atom in the DFT code (1 atoms): 11 s on 8 vCPUs (AMD EPYC).", "PBEsol relaxation of a bulk metal in the DFT code (2 atoms): 8 s on 8 vCPUs (AMD EPYC).", "rev-vdW-DF2 single point of a clean slab, with the search for lower states, in the DFT code (48 atoms): 43 s on 16 vCPUs (AMD EPYC).", "rev-vdW-DF2 states of a free atom in the DFT code (1 atoms): 14 s on 8 vCPUs (AMD EPYC).", "rev-vdW-DF2 relaxation of a bulk metal in the DFT code (2 atoms): 12 s on 8 vCPUs (AMD EPYC).", "HSE06+D3(BJ) single point of a clean slab, with the search for lower states, in the DFT code (48 atoms): 298 s on 32 vCPUs (AMD EPYC).", "HSE06+D3(BJ) states of a free atom in the DFT code (1 atoms): 31 s on 8 vCPUs (AMD EPYC 9755).", "HSE06+D3(BJ) single point of a clean slab, for its band edges, in the DFT code (48 atoms): 9 s on one H200."]}